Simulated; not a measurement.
{"property": "local vibrational modes of a defect", "host": "polar orthorhombic HfO₂", "formula": "HfO2", "defect": "N on a site of O paired with a vacancy of O", "symbol": "N_O–v_O", "charge": "+3", "space_group_of_the_host": "Pca2_1", "series": ["Local modes of N on a site of O paired with another defect, in polar orthorhombic HfO₂", "Local modes of N_O–v_O in polar orthorhombic HfO₂, by charge", "Local modes of N_O–v_O(+3) across hosts"], "method": "Every value is calculated by DFT, and not measured, in the plane-wave PAW program VASP 6.6.1, and is in the meta-GGA r²SCAN unless it's under another method's name. The cell has 96 sites, on the lattice of r²SCAN in our DFT code, with one mean-value k-point, a cutoff of 500 eV and the PAW files Hf_sv_GW, N_GW_new and O_GW_new. Its charge has a uniform background, and its forces no correction for that. Each run began with a rough one in PBEsol, from neutral atoms, whose mismatch in charge can set off a BRMIX warning there. The form and spin that it starts from were the lowest at this charge in HSE06, in a search of many sites, shapes and spins in our DFT code, on an earlier build, in which this charge is stable for some Fermi levels. That leaves out states whose carrier spreads into the host's bands. Such a search misses a lower form in about 4% of cases. r²SCAN relaxed that start, and moved the light atom (N#1) by ±0.02 Å along three axes. The other force constants began as the perfect supercell's in r²SCAN, with guessed springs for new bonds. Those that a local mode needs were then calculated, by further moves along it, until at least 95% of it lay along calculated moves. That analysis is by our own code. To compare methods, the screened hybrid HSE06 and the GGAs PBEsol and RPBE were each set to relax the defect in that cell, and to move it there along the highest of those modes, up to three (only the highest of a degenerate set), allowing for a small change in their shape. All keep that one lattice. Each method's own would change its values. There is no dispersion term, spin–orbit coupling, temperature or zero-point expansion of the lattice.", "lab_check": "For modes of heavier atoms, r²SCAN passed a check against 45 measured lines in semiconductors, with none in an oxide. It found no mode for one. Its harmonic values of the rest were 2.0% off on average and 9% at worst, and its changes between defects in one host were 8% off, with the right sign in 269 of the 270 that were over 3%. HSE06 was about 2% off, and PBEsol and RPBE 3 to 4% too low. Over both H and heavier atoms, 45 isotope shifts were 4.6% off. Most of the measured lines were read in abstracts, reviews and tables, and no mode in a gap of the host's bands was among them.", "known_error": "In 95 defects in oxides, nitrides and other crystals with wide gaps, a cell of about twice this size changed local modes by 0.5% on average and 2.6% at most, but for one that relaxed otherwise. A 2×2×2 k-mesh changed those of about 120 defects by 0.2% on average and 3% at most. Harder PAW files at 950 eV changed 115 defects' modes by 0.5% on average and 7% at most. Moving every atom changed three defects' by at most 0.2%. A mode near a band's edge can count as local in one cell and not in another, and one can be missed if it's weakly localised, above all in a gap, or if it lies mostly on a displaced neighbour. Under 1,000 cm⁻¹ HSE06's values, which come from its forces, are now and then rough. ", "definitions": "A local mode here lies outside the perfect crystal's phonon bands (over 1% above their top, or in a gap and 2.5% clear of them), and has at least 30% of its kinetic energy on the light atoms and their neighbours. The defect's other atoms may have modes of their own, which are given apart, and only where they were calculated and lie over 2% above the bands. The point group is that of the atoms within about 3 Å of the defect, to 0.05 Å. Modes that it makes degenerate are given as one, at their mean, since the cell's shape and its k-points can split them, and can lower the point group too. Wavenumbers are harmonic unless they're called anharmonic, and are for each element's commonest isotope. Whether a mode shows in infrared absorption or Raman scattering isn't calculated. A light atom's force constants and own wavenumbers are with every other atom held, along its three principal axes, and aren't lines of a spectrum. Its quartiles are those of the wavenumbers among which its kinetic energy along that axis is shared once all atoms move. Inside the host's bands these are rough, since they rest mostly on the perfect crystal's force constants, and are no sharp lines. A small v is a vacancy.", "structure_in_r²SCAN": {"shape": "One N lies between the sites, with 1 O at 1.52 Å and 3 Hf at 2.17 to 2.35 Å. A 3-fold site of O is empty, 1.78 Å from the N. A 3-fold site of O is empty, 1.52 Å from the N. The two empty sites are 2.97 Å apart.", "point_group": "C1", "atoms_Å": {"N#1": "0.000 0.000 0.000", "O#2": "1.216 -0.032 0.915", "Hf#3": "-0.765 -1.840 -0.848", "Hf#4": "-0.404 1.240 1.738", "Hf#5": "1.922 1.109 -0.775"}, "largest_force_left_eV/Å": 0.005}, "electrons_in_r²SCAN": {"net_spin_μB": 0, "least_gap_within_one_spin_at_the_k_point_eV": 4.22, "energies_of_other_net_spins_above_it_unrelaxed_eV": {"2 μB": 3.88}}, "top_of_the_host's_phonon_bands_in_r²SCAN": "786 cm⁻¹, from the force constants of a perfect cell of 144 sites. Those lack the long-range field of the longest longitudinal optical waves, which may lie higher, or in a gap. Without that field a gap among the optical bands can also close, and a mode in it then isn't listed.", "local_modes": [{"r²SCAN_wavenumber_cm⁻¹": 830, "degeneracy": 1, "lies": "6% above the host's phonon bands, but so near them that the longest longitudinal optical waves, which the cell lacks, may reach it", "motion": "It mainly stretches O#2–N#1.", "shares_of_its_kinetic_energy": {"N#1": 0.53, "O#2": 0.39}, "moves_for_a_longest_of_1": {"N#1": "-0.65 -0.43 -0.63", "O#2": "0.61 -0.23 0.46"}, "changes_of_bonds_with_those_moves": {"N#1–O#2": 1.66, "N#1–Hf#3": -0.86, "N#1–Hf#4": 0.64, "N#1–Hf#5": 0.53}, "isotopes_in_r²SCAN": [{"change": "¹⁵N in place of ¹⁴N at N#1", "wavenumber_cm⁻¹": 816, "shift_cm⁻¹": -14.2}, {"change": "¹⁸O in place of ¹⁶O at O#2", "wavenumber_cm⁻¹": 813, "shift_cm⁻¹": -16.7}], "by_method_cm⁻¹": {"r²SCAN": 830, "HSE06": 889, "PBEsol": 838, "RPBE": 815}, "methods'_range_as_%_of_their_mean": 8.9}], "light_atoms_in_r²SCAN": [{"atom": "N#1", "neighbours_Å": {"O#2": 1.523, "Hf#3": 2.166, "Hf#4": 2.172, "Hf#5": 2.351}, "principal_axes": [{"axis": "-0.47 -0.66 -0.59", "force_constant_eV/Å²": 26.0, "own_wavenumber_cm⁻¹": 710, "quartiles_cm⁻¹": [630, 740, 830]}, {"axis": "-0.75 0.65 -0.13", "force_constant_eV/Å²": 13.3, "own_wavenumber_cm⁻¹": 509, "quartiles_cm⁻¹": [300, 480, 630]}, {"axis": "-0.47 -0.38 0.80", "force_constant_eV/Å²": 6.61, "own_wavenumber_cm⁻¹": 358, "quartiles_cm⁻¹": [310, 340, 390]}]}], "bonds_by_method_Å": {"N#1–O#2": {"r²SCAN": 1.523, "HSE06": 1.492, "PBEsol": 1.503, "RPBE": 1.53}}, "host_crystal": {"primitive_cell_Å": ["0.0000 5.0301 0.0000", "0.0000 0.0000 5.0588", "5.2461 0.0000 0.0000"], "supercell_matrices": {"96 sites": [[0, 0, 2], [1, 2, 0], [-2, 0, 1]]}}, "run_times": ["r²SCAN relaxation, force constants and local modes, in VASP, in the small cell (95 atoms): 2,518 s on 16 vCPUs (Intel Xeon).", "HSE06 relaxation and displacements, in VASP, in the small cell (95 atoms): 4,667 s on 32 vCPUs (AMD EPYC).", "PBEsol relaxation and displacements, in VASP, in the small cell (95 atoms): 882 s on 16 vCPUs (Intel Xeon).", "RPBE relaxation and displacements, in VASP, in the small cell (95 atoms): 1,288 s on 16 vCPUs (AMD EPYC).", "r²SCAN single point at another spin, in VASP, in the small cell (95 atoms): 175 s on 32 vCPUs (AMD EPYC)."]}